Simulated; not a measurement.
{"material": "I-42d ZnSnP₂(110) on F-43m DyNiSb(110)", "family": "junctions of semiconductors and insulators", "design": {"substrate": "DyNiSb", "film": "ZnSnP2", "fit": 1}, "method": "One abrupt interface between two stoichiometric slabs in vacuum, at 0 K, with the film strained to the substrate. Indices are on the axes of each space group's standard setting. Each crystal was relaxed beforehand in r²SCAN+rVV10 in VASP. The learned potential PET-MAD ranked its faces and endings, and with D3 chose the arrangement, and but for magnetic metals and some other magnets set the film's thinning and inner displacements and each slab's far face, which DFT holds as they are. r²SCAN+rVV10 in our DFT code (PAW, 480 eV, dipole correction) relaxed up to 6 Å on each side of the interface, and the same atoms of each slab alone, for up to three pairs of endings. The values are those of the pair with the highest work of separation less the cost of its two cuts, which is the potential's less what the bare slabs gain in DFT. Band edges are those of the unstrained bulk crystals in HSE06, plus any spin–orbit shift from r²SCAN in VASP, lined up by the atoms' potentials in each slab's middle, and followed to the interface along any field there.", "check_against_measurements": {"summary": "The valence offsets were compared with published measurements on 103 pairs, whatever face was measured, and the conduction offsets on 40, many of them derived from measured gaps. They were 0.91 and 0.93 eV off (root mean square). Half of the valence offsets were within 0.38 eV, but 19 missed by over 1 eV, and the worst by 3.9 eV. Sorted afterwards, those with a face that is said to be made neutral by a partly filled plane, or with a warning of a field, did no better than predicting no change, and those with a gap of over 6 eV were about 1.2 eV off. The work and the dipole are unchecked. About a fifth of the library was added after this comparison: most of its magnets, ordered alloys and semimetals, every crystal of over 24 atoms, and those with Pr, Nd or a noble gas.", "properties": {"valence offset": {"bar": "missed, with a mean error in a change of 0.92 eV, against a bar of 0.35 and 1.76 for predicting no change", "least_change_taken_as_resolved": "0.95 eV"}, "conduction offset": {"bar": "missed, with a mean error in a change of 0.70 eV, against a bar of 0.35 and 1.42 for predicting no change", "least_change_taken_as_resolved": "0.95 eV"}}}, "known_limit": "Where our DFT code holds a lanthanide's 4f shell in the core, it uses pslibrary's PAW files with an added f projector. That projector was set by agreement with VASP, so a repeat in VASP isn't wholly independent. Our DFT code often warns that a k-mesh, which is shifted off Γ, lacks the crystal's symmetry. For 107 bulk crystals with that warning, the HSE06 gaps were within 0.1 eV of VASP's. Its effect on the slabs is untested.", "warnings": ["The 4f electrons of Dy are held in the core, as for a trivalent atom, by pslibrary's PAW files with an added f projector that was set by agreement with VASP.", "Nothing tests how far the two crystals would react in time, or whether this interface could be grown. Other faces, endings or oxygen contents can give very different values."], "substrate": {"formula": "DyNiSb", "space_group": "F-43m", "lattice_lengths_A": [6.294, 6.294, 6.294], "face": "(110)", "cells_in_the_ending": 1, "outer_planes_before_relaxing": "DyNiSb, DyNiSb at 2.2 Å", "on_the_relaxed_bare_face": "each element's outermost atom lies at a depth of 0.0 Å for Sb, 0.1 Å for Dy and 0.3 Å for Ni", "hse06_gap_eV": 0.43, "r2scan_rvv10_gap_without_spin_orbit_coupling_eV": 0.41, "spin_orbit_coupling_included": true, "bare_ionisation_energy_eV": 3.86, "bare_electron_affinity_eV": 3.43}, "film": {"formula": "ZnSnP2", "space_group": "I-42d", "lattice_lengths_A": [5.631, 5.631, 11.285], "face": "(110)", "cells_in_the_ending": 1, "outer_planes_before_relaxing": "ZnSnP₂, ZnSnP₂ at 2.1 Å", "on_the_relaxed_bare_face": "each element's outermost atom lies at a depth of 0.0 Å for P, 0.7 Å for Sn and 0.7 Å for Zn", "note": "The lattice lengths are the unstrained crystal's, and the bare levels the strained film's.", "hse06_gap_eV": 1.72, "r2scan_rvv10_gap_without_spin_orbit_coupling_eV": 1.29, "spin_orbit_coupling_included": true, "bare_ionisation_energy_eV": 5.54, "bare_electron_affinity_eV": 3.82}, "fit": "2 cells of ZnSnP₂(110) on 3 of DyNiSb(110), with [1-10] along [1-1-2], in 84.0 Å² and 186 atoms; the film is strained by −3.2% and −3.4% in the plane and +2.4% along its normal", "values": {"valence_offset_eV": -0.49, "conduction_offset_eV": 0.79, "work_of_separation_J_per_m2": 1.68, "shortest_distance_across_A": 2.24, "interface_dipole_eV": 1.19, "alignment": "straddling (type I), with the lower conduction edge in DyNiSb and the higher valence edge in DyNiSb"}, "standard_errors": {}, "definitions": {"valence_offset_eV": "The film's valence edge less the substrate's.", "conduction_offset_eV": "The film's conduction edge less the substrate's.", "work_of_separation_J_per_m2": "The energy to part the interface into two relaxed slabs, with the film still strained.", "shortest_distance_across_A": "The shortest distance between an atom of the substrate and one of the film.", "interface_dipole_eV": "How far joining raises the film's levels against the substrate's, from where a common vacuum level puts them."}, "search": ["the learned potential PET-MAD, with D3's dispersion, relaxed 32 placings, and has a work of separation of 1.69 J/m² for this one", "DyNiSb ends, before relaxing and in one cell of its face, in DyNiSb, DyNiSb at 2.2 Å", "ZnSnP₂ ends, before relaxing and in one cell of its face, in ZnSnP₂, ZnSnP₂ at 2.1 Å", "the potential has no spin, and was given Y in place of Dy"], "other_endings": [], "bonding": "shortest distance across 2.24 Å (P–Ni, the film's atom first); contacts within 1.17 times their covalent radii and 0.7 Å of both atoms' shortest: P–Ni 2.4 per nm² at 2.24–2.31 Å, Sn–Ni 2.4 per nm² at 2.47–2.59 Å, P–Dy 3.6 per nm² at 2.76–3.07 Å, Zn–Dy 2.4 per nm² at 3.06–3.51 Å, Sn–Dy 1.2 per nm² at 3.15 Å, Sn–Sb 1.2 per nm² at 3.17 Å", "structure": {"cell_A": [[4.45, 6.294, 0.0], [-8.901, 6.294, 0.0], [0.0, 0.0, 60.48]], "symbols": "Dy Ni Sb Dy Ni Sb Dy Ni Sb Dy Ni Sb Dy Ni Sb Dy Ni Sb Dy Ni Sb Dy Ni Sb Dy Ni Sb Dy Ni Sb Dy Ni Sb Dy Ni Sb Dy Ni Sb Dy Ni Sb Dy Ni Sb Dy Ni Sb Dy Ni Sb Dy Ni Sb Dy Ni Sb Dy Ni Sb Dy Ni Sb Dy Ni Sb Dy Ni Sb Dy Ni Sb Dy Ni Sb Dy Ni Sb Dy Ni Sb Dy Ni Sb Dy Ni Sb Dy Ni Sb P Zn Sn P P Zn Sn P P Zn Sn P P Zn Sn P P Zn Sn P P Zn Sn P P Zn Sn P P Zn Sn P P Zn Sn P P Zn Sn P P Zn Sn P P Zn Sn P P Zn Sn P P Zn Sn P P Zn Sn P P Zn Sn P P Zn Sn P P Zn Sn P P Zn Sn P P Zn Sn P P Zn Sn P P Zn Sn P P Zn Sn P P Zn Sn P", "substrate_atoms": 90, "positions_from_the_learned_potential_A": [[-2.23, 9.49, 7.62], [-4.45, 7.8, 7.81], [-2.23, 6.36, 7.56], [-4.45, 6.29, 9.87], [-2.23, 10.99, 9.87], [-4.45, 3.16, 9.85], [-2.23, 9.44, 12.1], [-0.0, 7.87, 12.1], [-2.23, 6.29, 12.1], [-4.45, 6.29, 14.33], [-6.68, 4.72, 14.33], [-4.45, 9.44, 14.33], [-2.23, 9.44, 16.55], [-4.45, 7.87, 16.55], [-2.23, 6.29, 16.55], [-4.45, 6.29, 18.78], [-6.68, 4.72, 18.78], [-4.45, 9.44, 18.78], [-2.23, 9.44, 21.0], [-4.45, 7.87, 21.0], [-2.23, 6.29, 21.0], [-4.42, 6.29, 23.23], [-6.67, 4.74, 23.19], [-4.44, 9.43, 23.22], [-2.23, 9.56, 25.47], [-4.4, 7.85, 25.46], [-2.22, 6.32, 25.58], [-4.57, 6.43, 27.96], [-2.22, 10.59, 28.67], [-4.39, 9.47, 27.53], [2.22, 3.19, 7.62], [-0.0, 1.51, 7.81], [-6.68, 6.36, 7.56], [-4.45, 12.58, 9.87], [2.22, 4.7, 9.87], [-4.45, 9.45, 9.85], [2.23, 3.15, 12.1], [-4.45, 7.87, 12.1], [-6.68, 6.29, 12.1], [0.0, 0.0, 14.33], [2.23, 4.72, 14.33], [-0.0, 3.15, 14.33], [2.23, 3.15, 16.55], [-0.0, 1.57, 16.55], [-6.68, 6.29, 16.55], [0.0, 0.0, 18.78], [2.23, 4.72, 18.78], [-0.0, 3.15, 18.78], [2.23, 3.15, 21.0], [-0.0, 1.57, 21.0], [-6.68, 6.29, 21.0], [4.44, 6.3, 23.24], [2.22, 4.73, 23.21], [-0.0, 3.14, 23.22], [2.22, 3.17, 25.43], [-0.0, 1.59, 25.46], [-6.64, 6.38, 25.42], [-4.39, 12.51, 27.66], [2.15, 4.73, 27.61], [-0.02, 3.13, 27.73], [-2.23, 3.19, 7.62], [-0.0, 7.8, 7.81], [2.23, 6.36, 7.56], [0.0, 6.29, 9.87], [-2.23, 4.7, 9.87], [-0.0, 3.16, 9.85], [-2.23, 3.15, 12.1], [-0.0, 1.57, 12.1], [2.23, 6.29, 12.1], [-0.0, 6.29, 14.33], [-2.23, 4.72, 14.33], [-4.45, 3.15, 14.33], [-2.23, 3.15, 16.55], [0.0, 7.87, 16.55], [2.23, 6.29, 16.55], [-0.0, 6.29, 18.78], [-2.23, 4.72, 18.78], [-4.45, 3.15, 18.78], [-2.23, 3.15, 21.0], [0.0, 7.87, 21.0], [2.23, 6.29, 21.0], [-0.02, 6.29, 23.26], [-2.22, 4.72, 23.22], [-0.0, 9.43, 23.23], [-2.2, 3.16, 25.45], [-0.03, 7.84, 25.52], [2.17, 6.31, 25.52], [-0.0, 6.37, 28.01], [-2.21, 4.73, 27.71], [-4.47, 3.31, 27.45], [-0.72, 1.98, 52.85], [-5.03, 7.4, 52.21], [-0.51, 4.36, 52.27], [-5.05, 5.23, 52.92], [0.35, 8.52, 50.66], [-4.26, 4.56, 50.77], [-1.97, 7.64, 50.62], [-2.02, 5.17, 50.48], [-5.3, 5.2, 48.69], [-0.85, 4.51, 48.54], [-5.31, 7.68, 48.55], [-0.75, 2.19, 48.47], [-1.88, 5.35, 46.62], [-1.97, 7.67, 46.52], [-4.21, 4.53, 46.53], [0.24, 8.35, 46.43], [-0.88, 2.06, 44.58], [-5.31, 7.66, 44.49], [-0.87, 4.53, 44.49], [-5.22, 5.35, 44.39], [0.34, 8.5, 42.54], [-4.2, 4.52, 42.44], [-1.98, 7.67, 42.45], [-1.99, 5.21, 42.35], [-5.33, 5.21, 40.5], [-0.86, 4.52, 40.41], [-5.32, 7.67, 40.41], [-0.77, 2.2, 40.31], [-1.88, 5.35, 38.46], [-1.97, 7.67, 38.37], [-4.21, 4.53, 38.37], [0.24, 8.35, 38.28], [-0.88, 2.06, 36.42], [-5.31, 7.66, 36.33], [-0.87, 4.53, 36.33], [-5.22, 5.35, 36.24], [0.41, 8.45, 34.39], [-4.05, 4.46, 34.4], [-1.93, 7.66, 34.33], [-1.88, 5.19, 34.1], [-5.35, 5.18, 32.66], [-0.98, 4.58, 31.87], [-5.32, 7.62, 32.34], [-0.77, 2.21, 32.05], [-2.35, 5.34, 29.84], [-1.96, 7.47, 30.62], [-4.75, 4.41, 30.39], [0.21, 8.22, 30.19], [-2.95, 8.27, 52.85], [1.64, 7.4, 52.21], [-2.73, 10.66, 52.27], [1.62, 5.23, 52.92], [-6.33, 8.52, 50.66], [2.41, 4.56, 50.77], [0.26, 1.35, 50.62], [-4.25, 11.47, 50.48], [1.37, 5.2, 48.69], [-3.07, 10.8, 48.54], [1.37, 7.68, 48.55], [-2.98, 8.49, 48.47], [-4.11, 11.65, 46.62], [0.25, 1.37, 46.52], [2.47, 4.53, 46.53], [-6.44, 8.35, 46.43], [-3.1, 8.35, 44.58], [1.36, 7.66, 44.49], [-3.1, 10.82, 44.49], [1.45, 5.35, 44.39], [-6.33, 8.5, 42.54], [2.48, 4.52, 42.44], [0.24, 1.38, 42.45], [-4.21, 11.5, 42.35], [1.35, 5.21, 40.5], [-3.09, 10.81, 40.41], [1.35, 7.67, 40.41], [-3.0, 8.5, 40.31], [-4.11, 11.65, 38.46], [0.25, 1.37, 38.37], [2.47, 4.53, 38.37], [-6.44, 8.35, 38.28], [-3.1, 8.35, 36.42], [1.36, 7.66, 36.33], [-3.1, 10.82, 36.33], [1.45, 5.35, 36.24], [-6.36, 8.51, 34.43], [2.37, 4.51, 34.23], [0.21, 1.44, 34.26], [-4.33, 11.55, 34.24], [1.36, 5.05, 32.15], [-3.12, 10.92, 32.36], [1.4, 7.52, 32.26], [-3.04, 8.57, 32.31], [-3.65, 11.59, 30.17], [0.59, 1.41, 30.32], [2.74, 4.5, 30.01], [-6.06, 8.22, 30.06]], "relaxed_positions_A": [[-2.23, 9.49, 7.62], [-4.45, 7.8, 7.81], [-2.23, 6.36, 7.56], [-4.45, 6.29, 9.87], [-2.23, 10.99, 9.87], [-4.45, 3.16, 9.85], [-2.23, 9.44, 12.1], [0.0, 7.87, 12.1], [-2.23, 6.29, 12.1], [-4.45, 6.29, 14.33], [-6.68, 4.72, 14.33], [-4.45, 9.44, 14.33], [-2.23, 9.44, 16.55], [-4.45, 7.87, 16.55], [-2.23, 6.29, 16.55], [-4.45, 6.29, 18.78], [-6.68, 4.72, 18.78], [-4.45, 9.44, 18.78], [-2.23, 9.44, 21.0], [-4.45, 7.87, 21.0], [-2.23, 6.29, 21.0], [-4.42, 6.29, 23.22], [-6.66, 4.73, 23.2], [-4.44, 9.43, 23.21], [-2.24, 9.49, 25.44], [-4.43, 7.84, 25.41], [-2.24, 6.3, 25.54], [-4.56, 6.5, 27.95], [-2.19, 10.62, 28.6], [-4.39, 9.5, 27.46], [2.22, 3.19, 7.62], [-0.0, 1.51, 7.81], [-6.68, 6.36, 7.56], [-4.45, 12.58, 9.87], [2.22, 4.7, 9.87], [-4.45, 9.45, 9.85], [2.23, 3.15, 12.1], [-4.45, 7.87, 12.1], [-6.68, 6.29, 12.1], [0.0, 0.0, 14.33], [2.23, 4.72, 14.33], [0.0, 3.15, 14.33], [2.23, 3.15, 16.55], [0.0, 1.57, 16.55], [-6.68, 6.29, 16.55], [0.0, 0.0, 18.78], [2.23, 4.72, 18.78], [0.0, 3.15, 18.78], [2.23, 3.15, 21.0], [0.0, 1.57, 21.0], [-6.68, 6.29, 21.0], [4.44, 6.28, 23.24], [2.22, 4.73, 23.21], [0.01, 3.14, 23.19], [2.19, 3.15, 25.42], [0.0, 1.55, 25.44], [-6.61, 6.34, 25.42], [-4.44, 12.52, 27.63], [2.12, 4.72, 27.57], [-0.04, 3.09, 27.71], [-2.23, 3.19, 7.62], [-0.0, 7.8, 7.81], [2.23, 6.36, 7.56], [0.0, 6.29, 9.87], [-2.23, 4.7, 9.87], [-0.0, 3.16, 9.85], [-2.23, 3.15, 12.1], [0.0, 1.57, 12.1], [2.23, 6.29, 12.1], [0.0, 6.29, 14.33], [-2.23, 4.72, 14.33], [-4.45, 3.15, 14.33], [-2.23, 3.15, 16.55], [0.0, 7.87, 16.55], [2.23, 6.29, 16.55], [0.0, 6.29, 18.78], [-2.23, 4.72, 18.78], [-4.45, 3.15, 18.78], [-2.23, 3.15, 21.0], [0.0, 7.87, 21.0], [2.23, 6.29, 21.0], [-0.02, 6.29, 23.26], [-2.22, 4.72, 23.22], [-0.0, 9.43, 23.23], [-2.17, 3.12, 25.41], [-0.02, 7.87, 25.53], [2.17, 6.28, 25.49], [-0.02, 6.29, 27.94], [-2.26, 4.7, 27.64], [-4.41, 3.32, 27.44], [-0.75, 2.0, 52.8], [-5.05, 7.43, 52.17], [-0.53, 4.39, 52.23], [-5.07, 5.26, 52.88], [0.33, 8.55, 50.62], [-4.28, 4.59, 50.72], [-1.99, 7.66, 50.58], [-2.04, 5.2, 50.44], [-5.32, 5.23, 48.65], [-0.87, 4.53, 48.5], [-5.33, 7.7, 48.5], [-0.77, 2.22, 48.43], [-1.9, 5.38, 46.57], [-1.99, 7.69, 46.48], [-4.23, 4.55, 46.48], [0.22, 8.38, 46.39], [-0.9, 2.09, 44.54], [-5.33, 7.69, 44.44], [-0.89, 4.55, 44.44], [-5.24, 5.38, 44.35], [0.32, 8.53, 42.5], [-4.22, 4.55, 42.4], [-2.0, 7.7, 42.41], [-2.01, 5.23, 42.31], [-5.35, 5.23, 40.46], [-0.88, 4.54, 40.37], [-5.34, 7.7, 40.37], [-0.79, 2.23, 40.27], [-1.9, 5.38, 38.42], [-1.99, 7.69, 38.32], [-4.23, 4.55, 38.33], [0.22, 8.38, 38.23], [-0.9, 2.09, 36.38], [-5.33, 7.69, 36.29], [-0.89, 4.55, 36.29], [-5.24, 5.38, 36.19], [0.42, 8.46, 34.29], [-4.07, 4.47, 34.38], [-1.94, 7.68, 34.29], [-1.91, 5.21, 34.07], [-5.39, 5.19, 32.63], [-1.0, 4.61, 31.86], [-5.35, 7.64, 32.31], [-0.76, 2.25, 31.97], [-2.4, 5.39, 29.76], [-2.02, 7.51, 30.55], [-4.76, 4.48, 30.37], [0.15, 8.27, 30.06], [-2.97, 8.3, 52.8], [1.62, 7.43, 52.17], [-2.75, 10.68, 52.23], [1.6, 5.26, 52.88], [-6.35, 8.55, 50.62], [2.39, 4.59, 50.72], [0.24, 1.37, 50.58], [-4.27, 11.49, 50.44], [1.35, 5.23, 48.65], [-3.09, 10.83, 48.5], [1.35, 7.7, 48.5], [-3.0, 8.51, 48.43], [-4.13, 11.67, 46.57], [0.23, 1.4, 46.48], [2.45, 4.55, 46.48], [-6.46, 8.38, 46.39], [-3.12, 8.38, 44.54], [1.34, 7.69, 44.44], [-3.12, 10.85, 44.44], [1.43, 5.38, 44.35], [-6.35, 8.53, 42.5], [2.46, 4.55, 42.4], [0.22, 1.41, 42.41], [-4.23, 11.53, 42.31], [1.33, 5.23, 40.46], [-3.11, 10.84, 40.37], [1.33, 7.7, 40.37], [-3.02, 8.52, 40.27], [-4.13, 11.67, 38.42], [0.23, 1.4, 38.32], [2.45, 4.55, 38.33], [-6.46, 8.38, 38.23], [-3.12, 8.38, 36.38], [1.34, 7.69, 36.29], [-3.12, 10.85, 36.29], [1.43, 5.38, 36.19], [-6.39, 8.55, 34.38], [2.33, 4.56, 34.18], [0.18, 1.47, 34.21], [-4.36, 11.57, 34.2], [1.34, 5.07, 32.09], [-3.17, 10.95, 32.32], [1.4, 7.54, 32.15], [-3.05, 8.6, 32.28], [-3.65, 11.6, 30.1], [0.6, 1.43, 30.23], [2.73, 4.53, 29.95], [-6.04, 8.23, 30.01]], "largest_force_eV_per_A": 0.046}, "run_times": ["structure search with the learned potential PET-MAD and D3 (186 atoms): 430 s on 16 vCPUs (AMD EPYC).", "r²SCAN+rVV10 potentials and edges of a bulk crystal in our DFT code, 2 runs (3 to 8 atoms): 6 to 7 s each on 16 vCPUs (AMD EPYC).", "HSE06 band edges of a bulk crystal in our DFT code (3 atoms): 20 s on 16 vCPUs (AMD EPYC).", "HSE06 band edges of a bulk crystal in our DFT code (8 atoms): 9 s on 16 vCPUs (AMD EPYC).", "r²SCAN+rVV10 relaxation of a slab in our DFT code, 3 runs (90 to 186 atoms): 60 to 1,357 s each on 16 vCPUs (AMD EPYC, Intel Xeon).", "r²SCAN+rVV10 single point of a slab in our DFT code, 3 runs (90 to 186 atoms): 51 to 473 s each on 16 vCPUs (AMD EPYC, Intel Xeon)."]}